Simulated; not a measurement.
{"series": "Adsorption of GaEt3 on monoclinic ZrO₂(-111)", "what_changes": "how the surface is ended", "about": "These values are gathered from the members' own records, and the series may have further members that aren't given here. A pair of members is compared in the methods that have both. The methods disagree on it if two put it in opposite orders, each by more than any stated margin, and it's otherwise too close to tell if one is within that margin. Signs are counted likewise. A percentage is null where the mean size is within the margin. Agreement between methods doesn't show that they're right.", "quantities": [{"quantity": "adsorption energy, in eV", "methods_and_checks": ["Plane-wave PAW DFT, with one adsorbate in a periodic slab's cell. A learned potential proposed the poses, r²SCAN+rVV10 relaxed the best, and the other functionals took its lowest structure, which they relaxed again on metals and left as it was elsewhere, so another form may be lower in them. Each value is for the lowest structure found in which the adsorbate stays whole, counted from the clean slab and the free adsorbate, and is negative for binding. A member that reacted in every start, or in effect in its lowest structure, is missing. Reactions weren't searched for and no barrier was calculated, so a member with no remark on a lower product may be only metastable too. Members can also differ in their cell, as each one's coverage shows, and unlike surfaces in their slab's thickness and in how fully they're ended."], "members": [{"member": "bare monoclinic ZrO₂(-111)", "note": "0.8 per nm²; Ga bonded to the surface's O at 1.95 Å; its class is unchecked against measurements", "r²SCAN+rVV10": -1.83, "rev-vdW-DF2": -1.43, "RPBE-D3": -1.44, "HSE06-D3": -2.0, "ωB97M-V": -1.9}, {"member": "fluorinated monoclinic ZrO₂(-111), with 18.0 F per nm²", "note": "0.8 per nm²; H partly bonded to the surface's Zr at 2.48 Å; counted from a metastable form of the clean slab; its class is unchecked against measurements", "r²SCAN+rVV10": -0.77, "rev-vdW-DF2": -0.56, "RPBE-D3": -0.54, "HSE06-D3": -0.84, "ωB97M-V": -0.8}, {"member": "hydroxylated monoclinic ZrO₂(-111), with 4.5 bridging OH per nm²", "note": "0.8 per nm²; Ga bonded to the surface's O at 2.02 Å, with 1 Zr–O bond of the slab opened; its class is unchecked against measurements", "r²SCAN+rVV10": -1.59, "rev-vdW-DF2": -1.23, "RPBE-D3": -1.31, "HSE06-D3": -1.8, "ωB97M-V": -1.64}], "agreement": {"margin": 0.05, "all methods": {"on_each_member's_sign": {"agree": 3, "disagree": 0}, "on_each_pair's_order": {"agree": 3, "disagree": 0}}, "rev-vdW-DF2 against r²SCAN+rVV10": {"on_each_member's_sign": {"agree": 3, "disagree": 0}, "on_each_pair's_order": {"agree": 3, "disagree": 0}, "mean_difference": 0.323, "mean_absolute_difference_as_percent_of_the_mean_size": 23.2, "mean_absolute_difference_in_changes_between_members_as_percent_of_their_mean_size": 17.9}, "RPBE-D3 against r²SCAN+rVV10": {"on_each_member's_sign": {"agree": 3, "disagree": 0}, "on_each_pair's_order": {"agree": 3, "disagree": 0}, "mean_difference": 0.3, "mean_absolute_difference_as_percent_of_the_mean_size": 21.5, "mean_absolute_difference_in_changes_between_members_as_percent_of_their_mean_size": 15.1}, "HSE06-D3 against r²SCAN+rVV10": {"on_each_member's_sign": {"agree": 3, "disagree": 0}, "on_each_pair's_order": {"agree": 3, "disagree": 0}, "mean_difference": -0.15, "mean_absolute_difference_as_percent_of_the_mean_size": 10.7, "mean_absolute_difference_in_changes_between_members_as_percent_of_their_mean_size": 13.2}, "ωB97M-V against r²SCAN+rVV10": {"on_each_member's_sign": {"agree": 3, "disagree": 0}, "on_each_pair's_order": {"agree": 3, "disagree": 0}, "mean_difference": -0.05, "mean_absolute_difference_as_percent_of_the_mean_size": 3.6, "mean_absolute_difference_in_changes_between_members_as_percent_of_their_mean_size": 3.8}}}]}